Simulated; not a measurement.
{"material": "Fm-3m NiSi₂(111) on P4₂/mnm MgSb₂O₆(001)", "family": "metals on semiconductors and insulators", "design": {"substrate": "MgSb2O6", "film": "NiSi2", "fit": 1}, "method": "One abrupt interface between two stoichiometric slabs in vacuum, at 0 K, with the film strained to the substrate. Indices are on the axes of each space group's standard setting. Each crystal was relaxed beforehand in r²SCAN+rVV10 in VASP. The learned potential PET-MAD ranked its faces and endings, and with D3 chose the arrangement, and but for magnetic metals and some other magnets set the film's thinning and inner displacements and each slab's far face, which DFT holds as they are. r²SCAN+rVV10 in our DFT code (PAW, 480 eV, dipole correction) relaxed up to 6 Å on each side of the interface, and the same atoms of each slab alone, for up to three pairs of endings. The values are those of the pair with the highest work of separation less the cost of its two cuts, which is the potential's less what the bare slabs gain in DFT. Band edges are those of the unstrained bulk crystals in HSE06, plus any spin–orbit shift from r²SCAN in VASP, lined up by the atoms' potentials in each slab's middle, and followed to the interface along any field there.", "check_against_measurements": {"summary": "The barriers were compared with published measurements on 249 pairs, whatever face was measured and with a pair's two barriers related by its measured gap, and were 0.45 eV off for electrons and 0.53 for holes (root mean square), with the largest misses on wide gaps. Their differences between two substrates under one metal beat predicting none, though for electrons only narrowly without the gaps of over 5 eV, but those between two metals on one substrate didn't: they were 0.44 eV off against 0.38, though 70% of those measured at 0.2 eV or more had the right sign. The works were compared with those of 62 pairs, mostly from liquid drops on ceramics or glass and then raised by 28% (the median by which the solid metals' calculated surface energies exceed their liquids' measured surface tensions), and were 0.76 J/m² too high on average, most of all on nitrides, SiC and diamond, and their differences were worse than predicting none (1.04 against 0.54 J/m²). The dipole is unchecked. Where two metals' barriers were calculated to differ by 0.65 eV or more, the measured difference was typically a third of that, so a ranking of metals is the calculation's, and may not hold in real contacts. The 25 electron barriers that were calculated at 0.6 eV or less, with 1.5 eV or more for holes, were 0.5 eV too low on average. About a fifth of the library was added after this comparison: most of its magnets, ordered alloys and semimetals, every crystal of over 24 atoms, and those with Pr, Nd or a noble gas. Eleven electron barriers with those metals, seven of them Cr's, were then 0.77 eV off, or 0.43 without Cr on BN, which was 2.2 eV too low. Three more were stopped unfinished.", "properties": {"electron barrier": {"bar": "missed, with an error in a change of substrate of 0.63 eV, against a bar of 0.40 and 1.31 for predicting no change", "least_change_taken_as_resolved": "0.65 eV"}, "hole barrier": {"bar": "missed, with an error in a change of substrate of 0.80 eV, against a bar of 0.40 and 1.71 for predicting no change", "least_change_taken_as_resolved": "0.8 eV"}}, "failed": {"a barrier's change between two metals on one substrate": "an error of 0.44 eV, against a bar of 0.40 and 0.38 for predicting no change", "work of separation": "an error in a change of 1.04 J/m², against a bar of 0.45 and 0.54 for predicting no change"}}, "known_limit": "Against measurements of liquid metals on crystals with a gap, this method's works of separation did worse than predicting no change. They are those of ideal, clean faces, and can be many times the measured ones, above all on diamond, SiC and nitrides.", "warnings": ["Nothing tests how far the two crystals would react in time, or whether this interface could be grown. Other faces, endings or oxygen contents can give very different values."], "caution": "Some of these results are doubtful; see the notes after them.", "substrate": {"formula": "MgSb2O6", "space_group": "P4_2/mnm", "lattice_lengths_A": [4.65, 4.65, 9.254], "face": "(001)", "cells_in_the_ending": 1, "outer_planes_before_relaxing": "SbO₂, MgO₂ at 1.6 Å", "on_the_relaxed_bare_face": "each element's outermost atom lies at a depth of 0.0 Å for O, 0.4 Å for Sb and 1.6 Å for Mg", "hse06_gap_eV": 3.27, "r2scan_rvv10_gap_without_spin_orbit_coupling_eV": 2.16, "spin_orbit_coupling_included": true, "bare_ionisation_energy_eV": 8.27, "bare_electron_affinity_eV": 5.0}, "film": {"formula": "NiSi2", "space_group": "Fm-3m", "lattice_lengths_A": [5.375, 5.375, 5.375], "face": "(111)", "cells_in_the_ending": 1, "outer_planes_before_relaxing": "Si, Ni at 0.8 Å, Si at 1.6 Å", "on_the_relaxed_bare_face": "each element's outermost atom lies at a depth of 0.0 Å for Si and 0.7 Å for Ni", "note": "The lattice lengths are the unstrained crystal's, and the bare levels the strained film's.", "bare_work_function_eV": 4.78}, "fit": "5 cells of NiSi₂(111) on 3 of MgSb₂O₆(001), with [1-21] along [110], in 64.9 Å² and 168 atoms; the film is strained by +3.8% and −0.1% in the plane and −1.0% along its normal", "values": {"electron_barrier_eV": 0.08, "hole_barrier_eV": 3.19, "work_of_separation_J_per_m2": 3.33, "shortest_distance_across_A": 1.64, "interface_dipole_eV": -0.3}, "standard_errors": {"electron_barrier_eV": 0.2, "hole_barrier_eV": 0.2, "interface_dipole_eV": 0.2}, "definitions": {"electron_barrier_eV": "The substrate's conduction edge less the Fermi level.", "hole_barrier_eV": "The Fermi level less the substrate's valence edge.", "work_of_separation_J_per_m2": "The energy to part the interface into two relaxed slabs, with the film still strained.", "shortest_distance_across_A": "The shortest distance between an atom of the substrate and one of the film.", "interface_dipole_eV": "How far joining raises the film's levels against the substrate's, from where a common vacuum level puts them.", "standard_errors": "Rough allowances for tied endings, a field in a slab, charge in r²SCAN's bands or a semimetal's gap on the k-mesh. They aren't statistical, and leave out the method's own error."}, "search": ["the learned potential PET-MAD, with D3's dispersion, relaxed 32 placings, and has a work of separation of 3.57 J/m² for this one", "MgSb₂O₆ ends, before relaxing and in one cell of its face, in SbO₂, MgO₂ at 1.6 Å", "NiSi₂ ends, before relaxing and in one cell of its face, in Si, Ni at 0.8 Å, Si at 1.6 Å"], "other_endings": [], "bonding": "shortest distance across 1.64 Å (Si–O, the film's atom first); contacts within 1.17 times their covalent radii and 0.7 Å of both atoms' shortest: Si–O 9.2 per nm² at 1.64–1.69 Å, Ni–O 1.5 per nm² at 2.05 Å, Si–Sb 1.5 per nm² at 2.59 Å, Ni–Sb 1.5 per nm² at 3.01 Å", "structure": {"cell_A": [[4.65, 4.65, 0.0], [-9.301, 4.65, 0.0], [0.0, 0.0, 43.2]], "symbols": "O O Sb Mg O O Sb O O O O Sb Mg O O Sb O O O O Sb Mg O O Sb O O O O Sb Mg O O Sb O O O O Sb Mg O O Sb O O O O Sb Mg O O Sb O O O O Sb Mg O O Sb O O O O Sb Mg O O Sb O O O O Sb Mg O O Sb O O O O Sb Mg O O Sb O O O O Sb Mg O O Sb O O O O Sb Mg O O Sb O O Si Ni Si Si Ni Si Si Ni Si Si Ni Si Si Ni Si Si Ni Si Si Ni Si Si Ni Si Si Ni Si Si Ni Si Si Ni Si Si Ni Si Si Ni Si Si Ni Si Si Ni Si Si Ni Si Si Ni Si Si Ni Si Si Ni Si Si Ni Si", "substrate_atoms": 108, "positions_from_the_learned_potential_A": [[-5.93, 3.37, 6.58], [-3.37, 5.93, 6.58], [-4.65, 4.65, 7.02], [-2.33, 6.97, 8.19], [-0.91, 5.56, 8.49], [-3.74, 8.38, 8.49], [-4.65, 4.65, 10.03], [-3.25, 6.05, 9.99], [-6.06, 3.25, 9.99], [-0.92, 5.57, 11.5], [-3.73, 8.38, 11.5], [-2.32, 6.97, 11.49], [-4.65, 4.65, 13.06], [-6.09, 3.21, 13.06], [-3.21, 6.09, 13.06], [-2.33, 6.98, 14.61], [-3.73, 8.38, 14.64], [-0.92, 5.57, 14.64], [-6.05, 3.25, 16.1], [-3.25, 6.05, 16.1], [-4.65, 4.65, 16.14], [-2.33, 6.98, 17.69], [-0.89, 5.54, 17.69], [-3.76, 8.41, 17.69], [-4.65, 4.65, 19.22], [-3.27, 6.08, 19.3], [-6.07, 3.26, 19.31], [-0.92, 5.58, 20.72], [-3.73, 8.39, 20.82], [-2.34, 6.97, 20.8], [-4.77, 4.74, 22.3], [-6.05, 3.15, 22.4], [-3.19, 6.02, 22.37], [-2.24, 6.85, 23.99], [-4.07, 8.51, 24.3], [-0.98, 5.25, 23.99], [-5.93, 8.02, 6.58], [-8.02, 5.93, 6.58], [-4.65, 9.3, 7.02], [-6.98, 6.97, 8.19], [-5.56, 5.56, 8.49], [0.91, 3.73, 8.49], [-4.65, 9.3, 10.03], [-7.9, 6.05, 9.99], [3.24, 3.25, 9.99], [-5.57, 5.57, 11.5], [0.92, 3.73, 11.5], [-6.97, 6.97, 11.49], [0.0, 0.0, 13.06], [3.21, 3.21, 13.06], [1.44, 1.44, 13.06], [2.33, 2.33, 14.61], [0.92, 3.73, 14.64], [-5.57, 5.57, 14.64], [3.25, 3.25, 16.1], [1.4, 1.4, 16.1], [0.0, 0.0, 16.14], [2.33, 2.33, 17.69], [-5.54, 5.54, 17.69], [0.89, 3.76, 17.69], [-4.65, 9.28, 19.25], [1.37, 1.42, 19.3], [-6.04, 7.87, 19.28], [-5.62, 5.58, 20.74], [0.98, 3.79, 20.73], [2.3, 2.34, 20.75], [-4.66, 9.28, 22.47], [-6.08, 7.84, 22.37], [1.38, 1.46, 22.38], [2.29, 2.36, 23.88], [1.05, 4.02, 23.94], [-5.47, 5.49, 24.05], [-1.28, 3.37, 6.58], [1.28, 5.93, 6.58], [0.0, 4.65, 7.02], [-2.33, 2.32, 8.19], [-0.91, 0.91, 8.49], [-3.74, 3.73, 8.49], [0.0, 4.65, 10.03], [1.4, 6.05, 9.99], [-1.41, 3.25, 9.99], [-0.92, 0.92, 11.5], [-3.73, 3.73, 11.5], [-2.32, 2.32, 11.49], [0.0, 4.65, 13.06], [-1.44, 3.21, 13.06], [1.44, 6.09, 13.06], [-2.33, 2.33, 14.61], [-3.73, 3.73, 14.64], [-0.92, 0.92, 14.64], [-1.4, 3.25, 16.1], [1.4, 6.05, 16.1], [0.0, 4.65, 16.14], [-2.33, 2.33, 17.69], [-0.89, 0.89, 17.69], [-3.76, 3.76, 17.69], [0.0, 4.66, 19.21], [1.4, 6.07, 19.25], [-1.37, 3.24, 19.24], [-0.94, 0.87, 20.77], [-3.72, 3.76, 20.75], [-2.3, 2.32, 20.69], [0.06, 4.72, 22.27], [-1.29, 3.2, 22.16], [1.38, 6.25, 22.28], [-2.55, 2.88, 23.63], [-4.92, 3.16, 25.04], [-1.46, 1.39, 24.39], [-2.54, 3.79, 36.62], [-4.1, 2.22, 35.88], [-4.74, 4.38, 35.2], [-4.09, 2.23, 33.6], [-4.72, 4.39, 32.83], [-2.57, 3.75, 32.11], [-4.71, 4.37, 30.51], [-2.6, 3.76, 29.74], [-4.15, 2.23, 28.83], [-2.55, 3.78, 27.26], [0.58, 6.65, 26.51], [-5.14, 4.74, 25.51], [-5.33, 6.58, 36.62], [-6.89, 5.01, 35.88], [1.77, 2.52, 35.2], [-6.88, 5.02, 33.6], [1.79, 2.53, 32.83], [-5.36, 6.54, 32.11], [1.79, 2.54, 30.53], [-5.32, 6.53, 29.81], [-6.9, 4.94, 29.14], [-5.34, 6.52, 27.47], [-6.95, 4.91, 26.94], [1.79, 2.4, 26.39], [-1.61, 7.51, 36.62], [-3.17, 5.94, 35.88], [-3.81, 8.1, 35.2], [-3.16, 5.95, 33.6], [-3.79, 8.11, 32.83], [-1.64, 7.47, 32.11], [-3.77, 8.09, 30.54], [-1.63, 7.43, 29.81], [-3.17, 5.9, 28.92], [-1.66, 7.38, 27.42], [-3.35, 5.91, 26.62], [-3.97, 8.28, 25.92], [1.18, 4.72, 36.62], [-0.38, 3.15, 35.88], [-1.02, 5.31, 35.2], [-0.37, 3.16, 33.6], [-1.0, 5.32, 32.83], [1.15, 4.68, 32.11], [-1.01, 5.31, 30.51], [1.13, 4.72, 29.81], [-0.44, 3.15, 29.05], [1.14, 4.7, 27.49], [-0.35, 3.08, 26.8], [0.05, 4.62, 25.13], [0.25, 1.0, 36.62], [3.34, 4.08, 35.88], [-1.95, 1.59, 35.2], [3.35, 4.09, 33.6], [-1.93, 1.6, 32.83], [0.22, 0.96, 32.11], [-1.95, 1.63, 30.52], [0.22, 0.98, 29.85], [3.31, 4.05, 29.17], [0.2, 0.92, 27.55], [3.28, 4.02, 26.96], [-1.8, 1.43, 26.03]], "relaxed_positions_A": [[-5.93, 3.37, 6.58], [-3.37, 5.93, 6.58], [-4.65, 4.65, 7.02], [-2.33, 6.97, 8.19], [-0.91, 5.56, 8.49], [-3.74, 8.38, 8.49], [-4.65, 4.65, 10.03], [-3.25, 6.05, 9.99], [-6.06, 3.25, 9.99], [-0.92, 5.57, 11.5], [-3.73, 8.38, 11.5], [-2.32, 6.97, 11.49], [-4.65, 4.65, 13.06], [-6.09, 3.21, 13.06], [-3.21, 6.09, 13.06], [-2.33, 6.98, 14.61], [-3.73, 8.38, 14.64], [-0.92, 5.57, 14.64], [-6.05, 3.25, 16.1], [-3.25, 6.05, 16.1], [-4.65, 4.65, 16.14], [-2.33, 6.98, 17.69], [-0.89, 5.54, 17.69], [-3.76, 8.41, 17.69], [-4.65, 4.65, 19.23], [-3.27, 6.08, 19.29], [-6.07, 3.26, 19.3], [-0.91, 5.58, 20.7], [-3.73, 8.38, 20.8], [-2.33, 6.97, 20.8], [-4.76, 4.74, 22.3], [-6.05, 3.16, 22.37], [-3.18, 6.02, 22.35], [-2.23, 6.85, 24.0], [-4.09, 8.49, 24.29], [-0.99, 5.23, 23.98], [-5.93, 8.02, 6.58], [-8.02, 5.93, 6.58], [-4.65, 9.3, 7.02], [-6.98, 6.97, 8.19], [-5.56, 5.56, 8.49], [0.91, 3.73, 8.49], [-4.65, 9.3, 10.03], [-7.9, 6.05, 9.99], [3.24, 3.25, 9.99], [-5.57, 5.57, 11.5], [0.92, 3.73, 11.5], [-6.97, 6.97, 11.49], [0.0, 0.0, 13.06], [3.21, 3.21, 13.06], [1.44, 1.44, 13.06], [2.33, 2.33, 14.61], [0.92, 3.73, 14.64], [-5.57, 5.57, 14.64], [3.25, 3.25, 16.1], [1.4, 1.4, 16.1], [0.0, 0.0, 16.14], [2.33, 2.33, 17.69], [-5.54, 5.54, 17.69], [0.89, 3.76, 17.69], [-4.65, 9.28, 19.26], [1.37, 1.41, 19.28], [-6.04, 7.87, 19.28], [-5.62, 5.58, 20.73], [0.97, 3.78, 20.71], [2.3, 2.33, 20.75], [-4.68, 9.28, 22.49], [-6.08, 7.83, 22.34], [1.38, 1.45, 22.33], [2.29, 2.33, 23.86], [1.07, 4.02, 23.92], [-5.43, 5.51, 24.03], [-1.28, 3.37, 6.58], [1.28, 5.93, 6.58], [0.0, 4.65, 7.02], [-2.33, 2.32, 8.19], [-0.91, 0.91, 8.49], [-3.74, 3.73, 8.49], [0.0, 4.65, 10.03], [1.4, 6.05, 9.99], [-1.41, 3.25, 9.99], [-0.92, 0.92, 11.5], [-3.73, 3.73, 11.5], [-2.32, 2.32, 11.49], [0.0, 4.65, 13.06], [-1.44, 3.21, 13.06], [1.44, 6.09, 13.06], [-2.33, 2.33, 14.61], [-3.73, 3.73, 14.64], [-0.92, 0.92, 14.64], [-1.4, 3.25, 16.1], [1.4, 6.05, 16.1], [0.0, 4.65, 16.14], [-2.33, 2.33, 17.69], [-0.89, 0.89, 17.69], [-3.76, 3.76, 17.69], [0.0, 4.66, 19.22], [1.4, 6.07, 19.24], [-1.37, 3.24, 19.24], [-0.95, 0.87, 20.76], [-3.72, 3.76, 20.72], [-2.31, 2.32, 20.7], [0.06, 4.71, 22.28], [-1.31, 3.2, 22.15], [1.37, 6.25, 22.27], [-2.55, 2.84, 23.67], [-4.89, 3.16, 25.02], [-1.41, 1.36, 24.35], [-2.53, 3.84, 36.64], [-4.1, 2.27, 35.9], [-4.73, 4.43, 35.22], [-4.08, 2.28, 33.62], [-4.72, 4.44, 32.86], [-2.56, 3.8, 32.13], [-4.72, 4.39, 30.54], [-2.6, 3.78, 29.76], [-4.15, 2.26, 28.8], [-2.57, 3.75, 27.26], [0.6, 6.6, 26.45], [-5.09, 4.75, 25.49], [-5.32, 6.63, 36.64], [-6.89, 5.06, 35.9], [1.78, 2.57, 35.22], [-6.87, 5.07, 33.62], [1.8, 2.58, 32.86], [-5.35, 6.59, 32.13], [1.78, 2.58, 30.53], [-5.32, 6.56, 29.83], [-6.91, 4.98, 29.14], [-5.33, 6.52, 27.47], [-6.93, 4.91, 26.92], [1.79, 2.4, 26.41], [-1.6, 7.56, 36.64], [-3.17, 5.99, 35.9], [-3.8, 8.15, 35.22], [-3.15, 6.0, 33.62], [-3.79, 8.16, 32.86], [-1.63, 7.52, 32.13], [-3.77, 8.12, 30.55], [-1.63, 7.46, 29.82], [-3.17, 5.92, 28.94], [-1.68, 7.36, 27.41], [-3.35, 5.9, 26.62], [-3.99, 8.26, 25.92], [1.19, 4.77, 36.64], [-0.38, 3.2, 35.9], [-1.01, 5.36, 35.22], [-0.36, 3.21, 33.62], [-1.0, 5.37, 32.86], [1.16, 4.73, 32.13], [-1.04, 5.34, 30.53], [1.11, 4.77, 29.82], [-0.45, 3.18, 29.05], [1.16, 4.69, 27.51], [-0.34, 3.06, 26.8], [0.06, 4.6, 25.13], [0.26, 1.05, 36.64], [3.34, 4.13, 35.9], [-1.94, 1.64, 35.22], [3.36, 4.14, 33.62], [-1.93, 1.65, 32.86], [0.23, 1.01, 32.13], [-1.97, 1.66, 30.54], [0.2, 1.02, 29.87], [3.3, 4.09, 29.19], [0.21, 0.89, 27.56], [3.28, 4.0, 26.98], [-1.76, 1.38, 26.0]], "largest_force_eV_per_A": 0.016}, "notes_on_the_results": {"warnings": ["The Fermi level has reached r²SCAN's own conduction band, whose carriers hold it back, so the barriers are less sure. The edges are read just behind the relaxed atoms.", "The joined cell has rearranged, moving an atom of O in MgSb₂O₆ by 1.7 Å and an atom of Si in NiSi₂ by 1.6 Å, and another search could end elsewhere.", "The crystals have begun to react or mix, and the values include that. These atoms have lost at least half of their shortest bonds to their own crystal, and are bonded to the other: 2 O of MgSb₂O₆ (from Mg to Si)."]}, "run_times": ["structure search with the learned potential PET-MAD and D3 (168 atoms): 789 s on 16 vCPUs (AMD EPYC).", "r²SCAN+rVV10 potentials and edges of a bulk crystal in our DFT code (18 atoms): 7 s on 16 vCPUs (AMD EPYC).", "HSE06 band edges of a bulk crystal in our DFT code (18 atoms): 8 s on 16 vCPUs (AMD EPYC).", "r²SCAN+rVV10 relaxation of a slab in our DFT code, 3 runs (60 to 168 atoms): 46 to 469 s each on 16 vCPUs (AMD EPYC, Intel Xeon).", "r²SCAN+rVV10 single point of a slab in our DFT code, 3 runs (60 to 168 atoms): 63 to 426 s each on 16 vCPUs (AMD EPYC, Intel Xeon)."]}